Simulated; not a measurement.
{"material": "P4/mmm NbIr(101) on P-3m1 HfSe₂(0001)", "family": "metals on semiconductors and insulators", "design": {"substrate": "HfSe2", "film": "NbIr", "fit": 1}, "method": "One abrupt interface between two stoichiometric slabs in vacuum, at 0 K, with the film strained to the substrate. Indices are on the axes of each space group's standard setting. Each crystal was relaxed beforehand in r²SCAN+rVV10 in VASP. The learned potential PET-MAD ranked its faces and endings, and with D3 chose the arrangement, and but for magnetic metals and some other magnets set the film's thinning and inner displacements and each slab's far face, which DFT holds as they are. r²SCAN+rVV10 in our DFT code (PAW, 480 eV, dipole correction) relaxed up to 6 Å on each side of the interface, and the same atoms of each slab alone, for up to three pairs of endings. The values are those of the pair with the highest work of separation less the cost of its two cuts, which is the potential's. Band edges are those of the unstrained bulk crystals in HSE06, plus any spin–orbit shift from r²SCAN in VASP, lined up by the atoms' potentials in each slab's middle, and followed to the interface along any field there.", "check_against_measurements": {"summary": "The barriers were compared with published measurements on 249 pairs, whatever face was measured and with a pair's two barriers related by its measured gap, and were 0.45 eV off for electrons and 0.53 for holes (root mean square), with the largest misses on wide gaps. Their differences between two substrates under one metal beat predicting none, though for electrons only narrowly without the gaps of over 5 eV, but those between two metals on one substrate didn't: they were 0.44 eV off against 0.38, though 70% of those measured at 0.2 eV or more had the right sign. The works were compared with those of 62 pairs, mostly from liquid drops on ceramics or glass and then raised by 28% (the median by which the solid metals' calculated surface energies exceed their liquids' measured surface tensions), and were 0.76 J/m² too high on average, most of all on nitrides, SiC and diamond, and their differences were worse than predicting none (1.04 against 0.54 J/m²). The dipole is unchecked. Where two metals' barriers were calculated to differ by 0.65 eV or more, the measured difference was typically a third of that, so a ranking of metals is the calculation's, and may not hold in real contacts. The 25 electron barriers that were calculated at 0.6 eV or less, with 1.5 eV or more for holes, were 0.5 eV too low on average. About a fifth of the library was added after this comparison: most of its magnets, ordered alloys and semimetals, every crystal of over 24 atoms, and those with Pr, Nd or a noble gas. Eleven electron barriers with those metals, seven of them Cr's, were then 0.77 eV off, or 0.43 without Cr on BN, which was 2.2 eV too low. Three more were stopped unfinished.", "properties": {"electron barrier": {"bar": "missed, with an error in a change of substrate of 0.63 eV, against a bar of 0.40 and 1.31 for predicting no change", "least_change_taken_as_resolved": "0.65 eV"}, "hole barrier": {"bar": "missed, with an error in a change of substrate of 0.80 eV, against a bar of 0.40 and 1.71 for predicting no change", "least_change_taken_as_resolved": "0.8 eV"}}, "failed": {"a barrier's change between two metals on one substrate": "an error of 0.44 eV, against a bar of 0.40 and 0.38 for predicting no change", "work of separation": "an error in a change of 1.04 J/m², against a bar of 0.45 and 0.54 for predicting no change"}}, "known_limit": "Against measurements of liquid metals on crystals with a gap, this method's works of separation did worse than predicting no change. They are those of ideal, clean faces, and can be many times the measured ones, above all on diamond, SiC and nitrides.", "warnings": ["Nothing tests whether the two crystals would react, or whether this interface could be grown. Other faces, endings or oxygen contents can give very different values."], "caution": "Some of these results are doubtful; see the notes after them.", "substrate": {"formula": "HfSe2", "space_group": "P-3m1", "lattice_lengths_A": [3.755, 3.755, 6.19], "face": "(0001)", "cells_in_the_ending": 1, "outer_planes_before_relaxing": "Se, Hf at 1.6 Å", "hse06_gap_eV": 1.0, "r2scan_rvv10_gap_without_spin_orbit_coupling_eV": 0.78, "spin_orbit_coupling_included": true, "bare_ionisation_energy_eV": 5.87, "bare_electron_affinity_eV": 4.87}, "film": {"formula": "NbIr", "space_group": "P4/mmm", "lattice_lengths_A": [2.853, 2.853, 3.857], "face": "(101)", "cells_in_the_ending": 1, "outer_planes_before_relaxing": "NbIr, NbIr at 2.3 Å", "note": "The lattice lengths are the unstrained crystal's, and the bare levels the strained film's.", "bare_work_function_eV": 4.4}, "fit": "6 cells of NbIr(101) on 7 of HfSe₂(0001), with [1-3-1] along [5-4-10], in 85.5 Å² and 156 atoms; the film is strained by +3.5% and +0.5% in the plane and −1.9% along its normal", "values": {"electron_barrier_eV": 0.17, "hole_barrier_eV": 0.83, "work_of_separation_J_per_m2": 1.22, "shortest_distance_across_A": 2.52, "interface_dipole_eV": -0.64}, "standard_errors": {"electron_barrier_eV": 0.2, "hole_barrier_eV": 0.2, "interface_dipole_eV": 0.2}, "definitions": {"electron_barrier_eV": "The substrate's conduction edge less the Fermi level.", "hole_barrier_eV": "The Fermi level less the substrate's valence edge.", "work_of_separation_J_per_m2": "The energy to part the interface into two relaxed slabs, with the film still strained.", "shortest_distance_across_A": "The shortest distance between an atom of the substrate and one of the film.", "interface_dipole_eV": "How far joining raises the film's levels against the substrate's, from where a common vacuum level puts them.", "standard_errors": "Rough allowances for tied endings, a field in a slab, charge in r²SCAN's bands or a semimetal's gap on the k-mesh. They aren't statistical, and leave out the method's own error."}, "search": ["the learned potential PET-MAD, with D3's dispersion, relaxed 32 placings, and has a work of separation of 1.33 J/m² for this one", "HfSe₂ ends, before relaxing and in one cell of its face, in Se, Hf at 1.6 Å", "NbIr ends, before relaxing and in one cell of its face, in NbIr, NbIr at 2.3 Å", "NbIr's (101) is (111) on the fcc-like axes that are often used for it"], "other_endings": [], "bonding": "shortest distance across 2.52 Å (Ir–Se, the film's atom first); contacts within 1.17 times their covalent radii and 0.7 Å of both atoms' shortest: Ir–Se 7.0 per nm² at 2.52–3.01 Å, Nb–Se 11.7 per nm² at 2.61–3.07 Å", "structure": {"cell_A": [[-1.877, 9.755, 0.0], [-7.51, -6.503, 0.0], [0.0, 0.0, 50.4]], "symbols": "Se Hf Se Se Hf Se Se Hf Se Se Hf Se Se Hf Se Se Hf Se Se Hf Se Se Hf Se Se Hf Se Se Hf Se Se Hf Se Se Hf Se Se Hf Se Se Hf Se Se Hf Se Se Hf Se Se Hf Se Se Hf Se Se Hf Se Se Hf Se Se Hf Se Se Hf Se Se Hf Se Se Hf Se Se Hf Se Se Hf Se Se Hf Se Se Hf Se Nb Ir Nb Ir Nb Ir Nb Ir Nb Ir Nb Ir Nb Ir Nb Ir Nb Ir Nb Ir Nb Ir Nb Ir Nb Ir Nb Ir Nb Ir Nb Ir Nb Ir Nb Ir Nb Ir Nb Ir Nb Ir Nb Ir Nb Ir Nb Ir Nb Ir Nb Ir Nb Ir Nb Ir Nb Ir Nb Ir Nb Ir Nb Ir Nb Ir Nb Ir Nb Ir Nb Ir", "substrate_atoms": 84, "positions_from_the_learned_potential_A": [[-3.76, -2.17, 7.53], [-5.64, -3.26, 9.08], [-5.63, -1.08, 10.63], [-3.75, -2.17, 13.74], [-5.63, -3.25, 15.29], [-5.63, -1.08, 16.85], [-3.75, -2.17, 19.93], [-5.63, -3.25, 21.48], [-5.63, -1.08, 23.04], [-3.87, -2.14, 26.2], [-5.66, -3.21, 27.93], [-5.66, -0.88, 29.35], [-5.63, 1.08, 7.53], [-7.51, -0.01, 9.08], [-7.51, 2.17, 10.63], [-5.63, 1.08, 13.74], [-7.51, -0.0, 15.29], [-7.51, 2.17, 16.85], [-5.63, 1.08, 19.93], [-7.51, -0.0, 21.48], [-7.51, 2.17, 23.04], [-5.57, 1.14, 26.12], [-7.46, -0.04, 27.49], [-7.62, 2.16, 29.05], [-1.88, 1.08, 7.53], [-3.76, -0.01, 9.08], [-3.76, 2.17, 10.63], [-1.88, 1.08, 13.74], [-3.75, -0.0, 15.29], [-3.75, 2.17, 16.85], [-1.88, 1.08, 19.93], [-3.75, -0.0, 21.48], [-3.75, 2.17, 23.04], [-1.97, 1.12, 26.05], [-3.72, 0.02, 27.72], [-3.82, 2.22, 29.4], [-3.76, 4.33, 7.53], [-5.64, 3.25, 9.08], [-5.63, 5.42, 10.63], [-3.75, 4.34, 13.74], [-5.63, 3.25, 15.29], [-5.63, 5.42, 16.85], [-3.75, 4.34, 19.93], [-5.63, 3.25, 21.48], [-5.63, 5.42, 23.04], [-3.75, 4.3, 26.12], [-5.66, 3.31, 27.64], [-5.47, 5.49, 29.35], [-7.51, 4.33, 7.53], [-1.88, 9.75, 9.08], [-7.51, -4.33, 10.63], [-7.51, 4.34, 13.74], [0.0, 0.0, 15.29], [-7.51, -4.34, 16.85], [-7.51, 4.34, 19.93], [0.0, 0.0, 21.48], [-7.51, -4.34, 23.04], [-7.48, 4.47, 26.16], [-0.06, -0.0, 27.41], [-7.6, -4.51, 29.28], [-7.51, -2.17, 7.53], [-1.88, 3.25, 9.08], [-1.88, 5.42, 10.63], [-7.51, -2.17, 13.74], [-1.88, 3.25, 15.29], [-1.88, 5.42, 16.85], [-7.51, -2.17, 19.93], [-1.88, 3.25, 21.48], [-1.88, 5.42, 23.04], [-7.46, -2.28, 26.16], [-1.87, 3.21, 27.67], [-1.84, 5.43, 29.13], [-1.88, 7.59, 7.53], [-3.76, 6.5, 9.08], [-1.88, -1.08, 10.63], [-1.88, 7.59, 13.74], [-3.75, 6.5, 15.29], [-1.88, -1.08, 16.85], [-1.88, 7.59, 19.93], [-3.75, 6.5, 21.48], [-1.88, -1.08, 23.04], [-1.87, 7.53, 25.97], [-3.77, 6.54, 27.49], [-1.79, -1.13, 29.17], [-1.37, 5.98, 42.87], [-7.02, -2.7, 42.77], [-6.34, -1.42, 40.56], [-1.59, 4.53, 40.67], [-4.64, -2.0, 38.33], [-7.46, -2.54, 38.33], [-7.67, -0.95, 36.08], [-5.8, -3.12, 36.08], [-5.96, -1.53, 33.83], [-1.34, 4.42, 33.81], [-1.45, 5.95, 31.68], [-6.99, -2.71, 31.75], [-2.31, 3.27, 42.87], [-0.45, 1.09, 42.77], [-7.28, -4.13, 40.56], [-2.53, 1.82, 40.67], [-5.58, -4.71, 38.33], [-0.89, 1.25, 38.33], [-1.1, 2.84, 36.08], [-6.74, -5.83, 36.08], [-6.94, -4.29, 33.85], [-2.29, 1.74, 33.71], [-2.25, 3.36, 31.39], [-0.48, 1.14, 31.64], [-3.25, 0.56, 42.87], [-3.26, 8.14, 42.77], [-0.71, -0.33, 40.56], [-3.47, -0.89, 40.67], [-8.4, 2.33, 38.33], [-1.82, -1.46, 38.33], [-2.04, 0.13, 36.08], [-2.04, 7.72, 36.08], [-2.26, 9.28, 33.85], [-3.24, -0.98, 33.72], [-3.19, 0.57, 31.55], [-3.31, 8.18, 31.62], [-7.94, 2.18, 42.87], [-6.08, 0.01, 42.77], [-5.4, 1.29, 40.56], [-8.16, 0.74, 40.67], [-3.7, 0.71, 38.33], [-6.52, 0.17, 38.33], [-6.74, 1.76, 36.08], [-4.86, -0.41, 36.08], [-5.03, 1.19, 33.82], [-7.86, 0.64, 33.83], [-7.98, 2.19, 31.65], [-6.19, 0.02, 31.66], [-4.19, -2.15, 42.87], [-4.2, 5.43, 42.77], [-3.52, 6.71, 40.56], [-4.41, -3.6, 40.67], [-1.82, 6.13, 38.33], [-4.64, 5.59, 38.33], [-2.98, -2.58, 36.08], [-2.98, 5.01, 36.08], [-3.19, 6.62, 33.84], [-6.06, 6.08, 33.73], [-4.23, -2.21, 31.41], [-4.25, 5.44, 31.67], [-7.01, 4.89, 42.87], [-5.14, 2.72, 42.77], [-4.46, 4.0, 40.56], [-7.22, 3.45, 40.67], [-2.76, 3.42, 38.33], [-5.58, 2.88, 38.33], [-5.8, 4.47, 36.08], [-3.92, 2.3, 36.08], [-4.07, 3.9, 33.8], [-6.93, 3.37, 33.77], [-7.03, 4.91, 31.49], [-5.18, 2.72, 31.65]], "relaxed_positions_A": [[-3.76, -2.17, 7.53], [-5.64, -3.26, 9.08], [-5.63, -1.08, 10.63], [-3.75, -2.17, 13.74], [-5.63, -3.25, 15.29], [-5.63, -1.08, 16.85], [-3.75, -2.17, 19.93], [-5.63, -3.25, 21.48], [-5.63, -1.08, 23.04], [-3.91, -2.13, 26.19], [-5.73, -3.16, 27.92], [-5.66, -0.89, 29.37], [-5.63, 1.08, 7.53], [-7.51, -0.01, 9.08], [-7.51, 2.17, 10.63], [-5.63, 1.08, 13.74], [-7.51, 0.0, 15.29], [-7.51, 2.17, 16.85], [-5.63, 1.08, 19.93], [-7.51, 0.0, 21.48], [-7.51, 2.17, 23.04], [-5.67, 1.11, 26.09], [-7.49, -0.05, 27.64], [-7.66, 2.23, 29.07], [-1.88, 1.08, 7.53], [-3.76, -0.01, 9.08], [-3.76, 2.17, 10.63], [-1.88, 1.08, 13.74], [-3.75, 0.0, 15.29], [-3.75, 2.17, 16.85], [-1.88, 1.08, 19.93], [-3.75, 0.0, 21.48], [-3.75, 2.17, 23.04], [-1.99, 1.13, 26.03], [-3.8, 0.07, 27.67], [-3.88, 2.2, 29.37], [-3.76, 4.33, 7.53], [-5.64, 3.25, 9.08], [-5.63, 5.42, 10.63], [-3.75, 4.34, 13.74], [-5.63, 3.25, 15.29], [-5.63, 5.42, 16.85], [-3.75, 4.34, 19.93], [-5.63, 3.25, 21.48], [-5.63, 5.42, 23.04], [-3.8, 4.35, 26.12], [-5.74, 3.3, 27.59], [-5.58, 5.43, 29.29], [-7.51, 4.33, 7.53], [-1.88, 9.75, 9.08], [-7.51, -4.33, 10.63], [-7.51, 4.34, 13.74], [0.0, 0.0, 15.29], [-7.51, -4.34, 16.85], [-7.51, 4.34, 19.93], [0.0, 0.0, 21.48], [-7.51, -4.34, 23.04], [-7.57, 4.48, 26.15], [-0.1, 0.04, 27.48], [-7.67, -4.39, 29.33], [-7.51, -2.17, 7.53], [-1.88, 3.25, 9.08], [-1.88, 5.42, 10.63], [-7.51, -2.17, 13.74], [-1.88, 3.25, 15.29], [-1.88, 5.42, 16.85], [-7.51, -2.17, 19.93], [-1.88, 3.25, 21.48], [-1.88, 5.42, 23.04], [-7.53, -2.21, 26.14], [-1.92, 3.24, 27.65], [-1.97, 5.41, 29.19], [-1.88, 7.59, 7.53], [-3.76, 6.5, 9.08], [-1.88, -1.08, 10.63], [-1.88, 7.59, 13.74], [-3.75, 6.5, 15.29], [-1.88, -1.08, 16.85], [-1.88, 7.59, 19.93], [-3.75, 6.5, 21.48], [-1.88, -1.08, 23.04], [-1.92, 7.56, 26.07], [-3.86, 6.58, 27.54], [-1.87, -1.07, 29.23], [-1.23, 5.93, 42.88], [-6.88, -2.75, 42.78], [-6.2, -1.46, 40.57], [-1.45, 4.48, 40.68], [-4.5, -2.05, 38.34], [-7.32, -2.59, 38.34], [-7.53, -1.0, 36.09], [-5.66, -3.17, 36.09], [-5.87, -1.58, 33.83], [-1.25, 4.38, 33.78], [-1.31, 5.9, 31.68], [-6.92, -2.75, 31.73], [-2.17, 3.22, 42.88], [-0.31, 1.04, 42.78], [-7.14, -4.17, 40.57], [-2.39, 1.77, 40.68], [-5.44, -4.76, 38.34], [-0.74, 1.2, 38.34], [-0.96, 2.8, 36.09], [-6.59, -5.88, 36.09], [-6.85, -4.3, 33.87], [-2.23, 1.73, 33.69], [-2.14, 3.3, 31.23], [-0.34, 1.11, 31.69], [-3.11, 0.51, 42.88], [-3.12, 8.09, 42.78], [-0.56, -0.38, 40.57], [-3.33, -0.93, 40.68], [-8.25, 2.29, 38.34], [-1.68, -1.51, 38.34], [-1.9, 0.09, 36.09], [-1.9, 7.67, 36.09], [-2.21, 9.28, 33.86], [-3.19, -1.0, 33.72], [-3.1, 0.53, 31.54], [-3.26, 8.14, 31.69], [-7.8, 2.14, 42.88], [-5.94, -0.04, 42.78], [-5.26, 1.25, 40.57], [-8.02, 0.69, 40.68], [-3.56, 0.66, 38.34], [-6.38, 0.12, 38.34], [-6.59, 1.71, 36.09], [-4.72, -0.46, 36.09], [-4.99, 1.15, 33.84], [-7.81, 0.62, 33.85], [-7.87, 2.17, 31.67], [-6.16, -0.01, 31.67], [-4.05, -2.2, 42.88], [-4.06, 5.38, 42.78], [-3.38, 6.67, 40.57], [-4.27, -3.64, 40.68], [-1.68, 6.08, 38.34], [-4.5, 5.54, 38.34], [-2.84, -2.62, 36.09], [-2.84, 4.96, 36.09], [-3.11, 6.58, 33.88], [-5.98, 6.06, 33.73], [-4.15, -2.25, 31.28], [-4.12, 5.41, 31.74], [-6.86, 4.85, 42.88], [-5.0, 2.67, 42.78], [-4.32, 3.96, 40.57], [-7.08, 3.4, 40.68], [-2.62, 3.37, 38.34], [-5.44, 2.83, 38.34], [-5.66, 4.42, 36.09], [-3.78, 2.25, 36.09], [-3.97, 3.84, 33.81], [-6.84, 3.33, 33.82], [-6.89, 4.89, 31.55], [-5.11, 2.7, 31.68]], "largest_force_eV_per_A": 0.069}, "notes_on_the_results": {"warnings": ["The Fermi level has reached r²SCAN's own conduction band, whose carriers hold it back, so the barriers are less sure. The edges are read just behind the relaxed atoms."]}, "run_times": ["structure search with the learned potential PET-MAD and D3 (156 atoms): 243 s on 16 vCPUs (AMD EPYC).", "r²SCAN+rVV10 potentials and edges of a bulk crystal in our DFT code (3 atoms): 3 s on 16 vCPUs (AMD EPYC).", "HSE06 band edges of a bulk crystal in our DFT code (3 atoms): 6 s on 16 vCPUs (AMD EPYC).", "r²SCAN+rVV10 relaxation of a slab in our DFT code, 3 runs (72 to 156 atoms): 47 to 2,241 s each on 16 vCPUs (AMD EPYC, Intel Xeon).", "r²SCAN+rVV10 single point of a slab in our DFT code (156 atoms): 632 s on 60 vCPUs (AMD EPYC).", "r²SCAN+rVV10 single point of a slab in our DFT code, 2 runs (72 to 84 atoms): 131 to 147 s each on 16 vCPUs (AMD EPYC, Intel Xeon)."]}